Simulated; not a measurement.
{"subject": "Diffusion of C as an interstitial along the coincidence interface of Al3Sc(111) with two sheets of graphene", "series": ["Interstitials diffusing along the coincidence interface of Al3Sc(111) with two sheets of graphene, in which the moving element changes", "Diffusion of C as an interstitial along interfaces of Al3Sc (L12), in which the liner or cap changes"], "method": "Plane-wave PAW r²SCAN+rVV10, at a cutoff of 390 eV, with no spin–orbit coupling, zero-point energy, tunnelling or entropy. The periodic cell has 136 sites and one defect, 10.0 Å from its images. Its size is fixed, as are the atoms at its second interface, 15.6 Å away through the Al3Sc and 7.0 Å on the other side. The sheets were kept from sliding as a whole. The perfect crystal's cell has 108 sites, and meshes that are about as dense. A learned potential proposed the defect's forms and the hops between them, some of several atoms at once, from 4.5 Å into the Al3Sc, where heights are negative, to 1.0 Å beyond the interface. The guest wasn't tried on the sites of the C or inside that, where it may lie lower. An optimiser of ours then relaxed on r²SCAN+rVV10's forces the forms that might be lowest, and the forms and saddles of the lowest routes, aiming at 0.03 eV/Å, on 4 k-points and with a Gaussian smearing of 0.25 eV. Those runs had no spin. Hops in which atoms pass from site to site in a ring round the cell, or that take an antisite about half its width from the rest of the defect, were left out. Each relaxed hop was traced from end to end, in steps that move no atom by more than about 1 Å, so a short one may have no points but its ends and its top. No frequencies were calculated. Each energy is a single point on 28 k-points, with a search for lower electronic states, extrapolated from a smearing of 0.15 eV. There the program solves a few k-points and interpolates to the rest, and the search's trials take a coarser mesh. The other methods are such single points on r²SCAN+rVV10's deciding structures, on 28 k-points, scaled to their own volume of Al3Sc: rev-vdW-DF2 (390 eV, lengths × 1.0035) and RPBE+D4 (390 eV, lengths × 0.9961). Lengths, charges and moments are r²SCAN+rVV10's. A route is a chain of hops that carries C on without end, at least partly along the named direction, and its migration barrier is its highest point over that defect's lowest form. Each migration barrier counts from the lowest state in its own cell, so where the interface binds the mover it can have a higher one than the crystal and still carry more.", "known_errors": "In random cases without a gap, a second search, twice as hard and on another potential, changed the easiest direction's value by 0.03 eV on average (2% of the mean value), and by over 0.1 eV in 4 of 32, and the other direction's by 0.02 eV on average (1% of the mean value), and by over 0.1 eV in 3 of 32. In tests, mostly of metals' grain boundaries, a new search in a cell of about twice the area changed the easiest direction's value by 0.15 eV on average (8% of the mean value), and by over 0.1 eV in 7 of 12, and the other direction's by 0.13 eV on average (6% of the mean value), and by over 0.1 eV in 3 of 11. One ordered boundary or interface at 0 K isn't a real one, which is more disordered and has many routes.", "lab_check": "This sort missed its lab check, of activation energies along wires' interfaces. Differences between liners or caps were off by 0.39 eV, or 128% of their measured size. Real liners and caps are often amorphous, and ours are crystals.", "clean_interface": {"method": "r²SCAN+rVV10", "surface_cells_of_wire_and_partner": [3, 16], "angle_between_their_shortest_lattice_vectors_deg": 30.0, "wire_strain_percent": 0, "partner_principal_strains_percent": [1.8, 1.8], "wire_thickness_A": 15.6, "partner_thickness_A": 7.0, "wire_atoms_in_a_full_layer": 12, "wire_atoms_added_at_the_interface": 0, "wires_outer_layers": [{"atoms": 12, "spacing_from_the_partners_first_layer_A": 3.65}], "pairs_across_the_interface": {"Al-C": {"shortest_A": 3.61}, "Sc-C": {"shortest_A": 3.73}}, "work_of_separation_J_m2": 0.34, "work_of_parting_one_layer_within_the_wire_J_m2": 2.62, "found_by": "learned potentials' searches over translations and the number of the wire's formula units, with the lowest forms relaxed in r²SCAN+rVV10. The orientation and termination were chosen, and the interface was kept sharp."}, "in_the_perfect_crystal": [{"defect": "C as an interstitial", "searched": {"PET-MAD": {"starts": 29, "forms": 3, "paths": 33}, "r²SCAN+rVV10": {"forms": 3, "paths": 3}}, "forms": [{"form": "A", "C": {"neighbours_A": {"Al": [2.03, 2.03, 2.03, 2.03], "Sc": [2.17, 2.17]}, "next_atom_beyond_those_A": 3.58, "Voronoi_volume_A3": 8.9, "Bader_charge_e": -3.26}, "over_the_lowest_form_eV": {"r²SCAN+rVV10": 0.0}}, {"form": "B", "C": {"neighbours_A": {"Al": [1.88, 1.88, 2.11, 2.12]}, "next_atom_beyond_those_A": 2.43, "Voronoi_volume_A3": 9.7, "Bader_charge_e": -3.12}, "over_the_lowest_form_eV": {"r²SCAN+rVV10": 1.53}}], "main_hops": [{"hop": 1, "between_forms": ["B", "B"], "atoms_that_move_A": [["C", 1.79]], "C_at_the_top": {"neighbours_A": {"Al": [1.91, 2.12, 2.16, 2.17, 2.22]}, "next_atom_beyond_those_A": 2.96, "Voronoi_volume_A3": 10.8}, "top_over_its_two_ends_eV": {"r²SCAN+rVV10": [0.28, 0.28]}, "top_over_the_lowest_form_eV": {"r²SCAN+rVV10": 1.8}}, {"hop": 2, "between_forms": ["A", "B"], "atoms_that_move_A": [["C", 1.61]], "C_at_the_top": {"neighbours_A": {"Al": [1.87, 1.87, 2.37], "Sc": [2.15, 2.32]}, "next_atom_beyond_those_A": 2.91, "Voronoi_volume_A3": 10.5, "Bader_charge_e": -2.75}, "top_over_its_two_ends_eV": {"r²SCAN+rVV10": [1.97, 0.44]}, "top_over_the_lowest_form_eV": {"r²SCAN+rVV10": 1.97}}], "lowest_route_in_any_direction": {"hops_in_a_repeat": 3, "repeat_A": 4.08, "highest_hop": 2, "migration_barrier_eV": {"r²SCAN+rVV10": 1.97, "rev-vdW-DF2": 1.77, "RPBE+D4": 1.86}}}], "at_the_interface": [{"defect": "C as an interstitial", "searched": {"PET-MAD": {"starts": 93, "forms": 42, "paths": 895}, "r²SCAN+rVV10": {"forms": 14, "paths": 13, "further_tops_looked_at": 56}}, "forms": [{"form": "A", "C": {"height_A": -3.0, "neighbours_A": {"Al": [2.05, 2.05, 2.06, 2.06], "Sc": [2.14, 2.21]}, "next_atom_beyond_those_A": 3.54, "Voronoi_volume_A3": 9.2, "Bader_charge_e": -3.22}, "over_the_lowest_form_eV": {"r²SCAN+rVV10": 0.0}}, {"form": "B", "C": {"height_A": -3.0, "neighbours_A": {"Al": [2.05, 2.05, 2.06, 2.06], "Sc": [2.14, 2.21]}, "next_atom_beyond_those_A": 3.54, "Voronoi_volume_A3": 9.2, "Bader_charge_e": -3.22}, "over_the_lowest_form_eV": {"r²SCAN+rVV10": 0.01}}, {"form": "C", "C": {"height_A": -3.0, "neighbours_A": {"Al": [2.05, 2.05, 2.06, 2.06], "Sc": [2.14, 2.21]}, "next_atom_beyond_those_A": 3.54, "Voronoi_volume_A3": 9.2, "Bader_charge_e": -3.22}, "over_the_lowest_form_eV": {"r²SCAN+rVV10": 0.02}}, {"form": "D", "C": {"height_A": -1.69, "neighbours_A": {"Al": [1.96, 1.96, 1.96], "Sc": [2.44]}, "next_atom_beyond_those_A": 3.3, "Voronoi_volume_A3": 14.6, "Bader_charge_e": -2.63}, "over_the_lowest_form_eV": {"r²SCAN+rVV10": 0.39}}, {"form": "E", "C": {"height_A": -1.75, "neighbours_A": {"Al": [1.94, 1.94, 2.04], "Sc": [2.06]}, "next_atom_beyond_those_A": 3.27, "Voronoi_volume_A3": 12.7, "Bader_charge_e": -2.75}, "atoms_between_sites": ["C", "Sc"], "host_atoms_well_off_their_sites": 1, "over_the_lowest_form_eV": {"r²SCAN+rVV10": 1.07}}, {"form": "F", "C": {"height_A": -1.9, "neighbours_A": {"Al": [1.91, 1.91, 2.11, 2.17], "Sc": [2.13]}, "next_atom_beyond_those_A": 3.43, "Voronoi_volume_A3": 11.4, "Bader_charge_e": -3.03}, "over_the_lowest_form_eV": {"r²SCAN+rVV10": 1.11}}, {"form": "G", "C": {"height_A": -1.91, "neighbours_A": {"Al": [1.91, 1.92, 2.1, 2.17], "Sc": [2.13]}, "next_atom_beyond_those_A": 3.42, "Voronoi_volume_A3": 11.5, "Bader_charge_e": -3.03}, "over_the_lowest_form_eV": {"r²SCAN+rVV10": 1.11}}], "main_hops": [{"hop": 1, "between_forms": ["D", "A"], "atoms_that_move_A": [["C", 2.14]], "C_at_the_top": {"height_A": -2.29, "neighbours_A": {"Al": [1.91, 1.91], "Sc": [2.19, 2.22]}, "next_atom_beyond_those_A": 2.65, "Voronoi_volume_A3": 11.8, "Bader_charge_e": -2.55}, "top_over_its_two_ends_eV": {"r²SCAN+rVV10": [0.88, 1.27]}, "top_over_the_lowest_form_eV": {"r²SCAN+rVV10": 1.27}}, {"hop": 2, "between_forms": ["C", "D"], "atoms_that_move_A": [["C", 2.16]], "C_at_the_top": {"height_A": -2.3, "neighbours_A": {"Al": [1.91, 1.91], "Sc": [2.19, 2.22]}, "next_atom_beyond_those_A": 2.64, "Voronoi_volume_A3": 11.8, "Bader_charge_e": -2.56}, "top_over_its_two_ends_eV": {"r²SCAN+rVV10": [1.26, 0.89]}, "top_over_the_lowest_form_eV": {"r²SCAN+rVV10": 1.28}}, {"hop": 3, "between_forms": ["A", "F"], "atoms_that_move_A": [["C", 2.32]], "C_at_the_top": {"height_A": -2.59, "neighbours_A": {"Al": [1.89, 1.99], "Sc": [2.07]}, "next_atom_beyond_those_A": 2.43, "Voronoi_volume_A3": 11.4, "Bader_charge_e": -2.67}, "top_over_its_two_ends_eV": {"r²SCAN+rVV10": [1.35, 0.24]}, "top_over_the_lowest_form_eV": {"r²SCAN+rVV10": 1.35}}, {"hop": 4, "between_forms": ["G", "E"], "atoms_that_move_A": [["Sc", 1.36], ["Al", 0.82]], "Sc_at_the_top": {"height_A": -1.03, "neighbours_A": {"C": [2.12]}, "next_atom_beyond_those_A": 2.99, "Voronoi_volume_A3": 19.4, "Bader_charge_e": 1.56}, "top_over_its_two_ends_eV": {"r²SCAN+rVV10": [0.31, 0.35]}, "top_over_the_lowest_form_eV": {"r²SCAN+rVV10": 1.42}}], "lowest_route_along_[10-1]": {"hops_in_a_repeat": 7, "repeat_A": {"[10-1]": 8.65, "[-12-1]": 5.0}, "highest_hop": 4, "migration_barrier_eV": {"r²SCAN+rVV10": 1.42, "rev-vdW-DF2": 1.45, "RPBE+D4": 1.42}}, "lowest_route_along_[-12-1]": {"hops_in_a_repeat": 7, "repeat_A": {"[10-1]": 8.65, "[-12-1]": 5.0}, "highest_hop": 4, "migration_barrier_eV": {"r²SCAN+rVV10": 1.42, "rev-vdW-DF2": 1.45, "RPBE+D4": 1.42}}}], "result": {"in the perfect crystal": {"migration_barrier_eV": {"r²SCAN+rVV10": 1.97, "rev-vdW-DF2": 1.77, "RPBE+D4": 1.86}}, "along [10-1]": {"migration_barrier_eV": {"r²SCAN+rVV10": 1.42, "rev-vdW-DF2": 1.45, "RPBE+D4": 1.42}}, "along [-12-1]": {"migration_barrier_eV": {"r²SCAN+rVV10": 1.42, "rev-vdW-DF2": 1.45, "RPBE+D4": 1.42}}, "segregation_energy_eV_negative_if_bound": {"r²SCAN+rVV10": -0.64, "rev-vdW-DF2": -0.59, "RPBE+D4": -0.59}, "easiest_top_over_the_lowest_state_in_the_perfect_crystal_eV": {"r²SCAN+rVV10": 0.79, "rev-vdW-DF2": 0.85, "RPBE+D4": 0.82}, "easiest_direction_less_the_perfect_crystal_eV": {"r²SCAN+rVV10": -0.54, "rev-vdW-DF2": -0.32, "RPBE+D4": -0.45}, "agreement": "The methods agree on the sign. In r²SCAN+rVV10, rev-vdW-DF2 and RPBE+D4 the migration barrier is lower along the interface. They span 0.22 eV, or 41% of the largest.", "with_the_segregation_energy_counted": {"about": "That difference plus the segregation energy is the change in the activation energy of the flux that this defect carries, while it's dilute and in equilibrium with the perfect crystal. A strongly bound one soon fills its sites, and then gains less. Another defect may carry more.", "easiest_direction_less_the_perfect_crystal_eV": {"r²SCAN+rVV10": -1.18, "rev-vdW-DF2": -0.92, "RPBE+D4": -1.04}, "agreement": "The methods agree on the sign. In r²SCAN+rVV10, rev-vdW-DF2 and RPBE+D4 that flux has a lower activation energy along the interface. They span 0.26 eV, or 22% of the largest."}, "log10_rates": {"about": "The common logarithm of (kT/h) exp(−E/kT), per second, with that migration barrier as E. The prefactor is assumed, and entropies and correlation are left out, so it may be off by a few powers of ten. It's for a defect that is already there.", "at_100_C": {"easiest direction": {"r²SCAN+rVV10": -6.3, "rev-vdW-DF2": -6.7, "RPBE+D4": -6.3, "spread": 0.4}, "perfect crystal": {"r²SCAN+rVV10": -13.7, "rev-vdW-DF2": -11.0, "RPBE+D4": -12.2, "spread": 2.7}}, "at_400_C": {"easiest direction": {"r²SCAN+rVV10": 2.5, "rev-vdW-DF2": 2.3, "RPBE+D4": 2.5, "spread": 0.2}, "perfect crystal": {"r²SCAN+rVV10": -1.6, "rev-vdW-DF2": -0.1, "RPBE+D4": -0.8, "spread": 1.5}}}}, "structures": {"of": "C as an interstitial, at the interface, relaxed in r²SCAN+rVV10", "cell_A": [[8.6554, 4.9972, 0.0], [-8.6554, 4.9972, 0.0], [0.0, 0.0, 22.6063]], "interface_at_z_A": 11.3, "symbols": "Sc Al Al Al Sc Al Al Al Sc Al Al Al C C C C C C C C C C C C C C C C C C C C C C C C C C C C C C C C Sc Al Al Al Sc Al Al Al Sc Al Al Al Sc Al Al Al Sc Al Al Al Sc Al Al Al Sc Al Al Al Sc Al Al Al Sc Al Al Al Sc Al Al Al Sc Al Al Al Sc Al Al Al Sc Al Al Al Sc Al Al Al Sc Al Al Al C C C C C C C C C C C C C C C C C C C C C C C C C C C C C C C C C", "lowest_form_A": [[7.92, 4.58, 20.22], [0.74, 2.06, 20.08], [2.15, -0.39, 20.08], [6.46, -2.94, 20.09], [5.04, -0.42, 20.22], [6.51, 2.06, 20.08], [7.93, -0.39, 20.08], [3.57, 2.06, 20.08], [2.15, 4.58, 20.22], [3.62, 7.06, 20.09], [5.04, 4.61, 20.09], [0.69, 7.06, 20.08], [6.48, 3.74, 16.47], [5.76, 2.49, 16.47], [4.32, 4.99, 16.45], [3.6, 3.74, 16.47], [4.32, 2.49, 16.47], [3.6, 1.25, 16.48], [2.15, 6.24, 16.47], [1.43, 4.99, 16.48], [2.15, 3.74, 16.48], [1.43, 2.49, 16.48], [2.15, 1.24, 16.47], [1.43, -0.0, 16.48], [8.65, 2.49, 16.48], [7.92, 1.24, 16.48], [8.64, -0.0, 16.48], [7.92, -1.25, 16.47], [8.65, -2.5, 16.47], [7.92, -3.75, 16.47], [8.65, 4.99, 16.48], [7.92, 3.74, 16.48], [6.48, 1.25, 16.48], [5.76, -0.01, 16.48], [6.48, -1.26, 16.47], [5.76, -2.5, 16.45], [6.48, 6.24, 16.45], [5.76, 4.99, 16.45], [4.32, -0.01, 16.48], [3.6, -1.26, 16.47], [4.32, 7.49, 16.45], [3.6, 6.24, 16.45], [2.15, 8.74, 16.47], [1.43, 7.49, 16.47], [2.15, 7.92, 22.58], [3.58, 0.43, 22.52], [5.04, -2.11, 22.52], [0.73, 0.43, 22.52], [7.92, -2.08, 22.58], [0.69, 5.43, 22.52], [2.15, 2.89, 22.52], [6.5, 0.43, 22.52], [5.04, 2.92, 22.58], [6.46, 5.43, 22.52], [7.92, 2.89, 22.52], [3.62, 5.43, 22.52], [5.03, 6.25, 2.3], [6.47, -1.24, 2.31], [7.92, -3.75, 2.3], [3.6, -1.25, 2.31], [2.15, 1.25, 2.3], [3.59, 3.75, 2.31], [5.03, 1.26, 2.31], [0.71, 3.76, 2.3], [7.92, 1.26, 2.3], [0.7, 8.75, 2.31], [2.15, 6.26, 2.31], [6.48, 3.76, 2.31], [7.91, 4.61, 4.7], [0.72, 2.08, 4.63], [2.16, -0.42, 4.67], [6.47, -2.91, 4.64], [5.04, -0.41, 4.7], [6.47, 2.11, 4.67], [7.92, -0.39, 4.63], [3.59, 2.09, 4.67], [2.14, 4.59, 4.67], [3.59, 7.07, 4.67], [5.02, 4.61, 4.67], [0.7, 7.1, 4.67], [2.15, 7.91, 7.02], [3.63, 0.41, 7.1], [5.02, -2.08, 7.1], [0.72, 0.4, 7.04], [7.95, -2.05, 6.93], [0.72, 5.42, 7.06], [2.15, 2.95, 7.06], [6.45, 0.46, 7.04], [5.02, 2.95, 7.01], [6.46, 5.42, 7.1], [7.91, 2.98, 7.1], [3.54, 5.4, 7.08], [4.92, 6.21, 9.51], [6.45, -1.21, 9.46], [7.93, -3.76, 9.46], [3.54, -1.2, 9.57], [2.09, 1.25, 9.36], [3.46, 3.73, 9.5], [4.97, 1.24, 9.51], [0.67, 3.75, 9.53], [7.87, 1.23, 9.35], [0.65, 8.73, 9.51], [2.05, 6.18, 9.51], [6.48, 3.71, 9.58], [6.48, 3.74, 13.14], [5.04, 3.74, 13.13], [4.32, 4.99, 13.12], [2.87, 4.99, 13.13], [4.32, 2.49, 13.14], [2.88, 2.49, 13.13], [2.15, 6.24, 13.14], [0.71, 6.24, 13.15], [2.15, 3.74, 13.14], [0.71, 3.74, 13.14], [2.15, 1.24, 13.12], [0.71, 1.24, 13.13], [8.64, 2.49, 13.15], [7.2, 2.49, 13.15], [8.64, -0.01, 13.15], [7.2, -0.01, 13.15], [8.64, -2.5, 13.14], [7.2, -2.5, 13.13], [8.64, 4.99, 13.14], [7.2, 4.99, 13.13], [6.48, 1.24, 13.15], [5.04, 1.24, 13.14], [6.48, -1.25, 13.14], [5.04, -1.25, 13.14], [6.48, 6.24, 13.12], [5.04, 6.24, 13.11], [4.32, -0.01, 13.14], [2.88, -0.01, 13.13], [4.32, 7.49, 13.12], [2.87, 7.49, 13.14], [2.15, 8.74, 13.14], [0.71, 8.74, 13.14], [6.45, -2.91, 8.3]], "top_of_the_easiest_route_A": [[7.92, 4.58, 20.22], [0.74, 2.06, 20.08], [2.15, -0.39, 20.08], [6.46, -2.94, 20.09], [5.04, -0.42, 20.22], [6.51, 2.06, 20.08], [7.93, -0.39, 20.08], [3.57, 2.06, 20.08], [2.15, 4.58, 20.22], [3.62, 7.06, 20.09], [5.04, 4.61, 20.09], [0.69, 7.06, 20.08], [6.48, 3.74, 16.47], [5.76, 2.49, 16.47], [4.32, 4.99, 16.45], [3.6, 3.74, 16.47], [4.32, 2.49, 16.47], [3.6, 1.25, 16.48], [2.15, 6.24, 16.47], [1.43, 4.99, 16.48], [2.15, 3.74, 16.48], [1.43, 2.49, 16.48], [2.15, 1.24, 16.47], [1.43, -0.0, 16.48], [8.65, 2.49, 16.48], [7.92, 1.24, 16.48], [8.64, -0.0, 16.48], [7.92, -1.25, 16.47], [8.65, -2.5, 16.47], [7.92, -3.75, 16.47], [8.65, 4.99, 16.48], [7.92, 3.74, 16.48], [6.48, 1.25, 16.48], [5.76, -0.01, 16.48], [6.48, -1.26, 16.47], [5.76, -2.5, 16.45], [6.48, 6.24, 16.45], [5.76, 4.99, 16.45], [4.32, -0.01, 16.48], [3.6, -1.26, 16.47], [4.32, 7.49, 16.45], [3.6, 6.24, 16.45], [2.15, 8.74, 16.47], [1.43, 7.49, 16.47], [2.16, 7.92, 22.6], [3.58, 0.43, 22.53], [5.04, -2.1, 22.54], [0.73, 0.43, 22.53], [7.92, -2.08, 22.59], [0.69, 5.43, 22.53], [2.15, 2.88, 22.52], [6.5, 0.43, 22.53], [5.04, 2.91, 22.59], [6.46, 5.42, 22.53], [7.92, 2.89, 22.54], [3.62, 5.43, 22.53], [5.03, 6.25, 2.32], [6.47, -1.24, 2.34], [7.92, -3.75, 2.31], [3.6, -1.24, 2.35], [2.15, 1.25, 2.32], [3.58, 3.76, 2.31], [5.04, 1.25, 2.34], [0.7, 3.75, 2.33], [7.93, 1.26, 2.34], [0.71, 8.75, 2.33], [2.15, 6.26, 2.33], [6.47, 3.75, 2.33], [7.91, 4.58, 4.69], [0.71, 2.07, 4.67], [2.15, -0.42, 4.71], [6.48, -2.91, 4.67], [5.06, -0.39, 4.78], [6.48, 2.09, 4.71], [7.92, -0.41, 4.7], [3.59, 2.09, 4.66], [2.13, 4.59, 4.69], [3.58, 7.1, 4.71], [5.02, 4.6, 4.67], [0.71, 7.09, 4.74], [2.23, 7.98, 7.13], [3.55, 0.51, 7.06], [5.08, -2.14, 7.06], [0.65, 0.35, 7.09], [7.92, -2.16, 6.98], [0.62, 5.43, 7.16], [2.09, 2.97, 7.07], [6.38, 0.38, 7.52], [4.96, 2.98, 6.98], [6.48, 5.36, 7.07], [7.88, 2.86, 7.17], [3.49, 5.42, 7.09], [4.96, 6.2, 9.39], [6.69, -1.64, 9.63], [7.86, -3.96, 9.49], [4.12, -0.93, 9.4], [2.05, 1.24, 9.38], [3.36, 3.84, 9.5], [4.79, 1.66, 9.62], [0.7, 3.8, 9.42], [7.7, 1.15, 10.28], [0.6, 8.66, 9.5], [2.0, 6.23, 9.5], [6.49, 3.74, 9.42], [6.48, 3.75, 13.06], [5.04, 3.74, 13.07], [4.31, 4.99, 13.06], [2.87, 4.99, 13.07], [4.32, 2.49, 13.06], [2.87, 2.49, 13.07], [2.15, 6.24, 13.06], [0.71, 6.24, 13.04], [2.15, 3.74, 13.07], [0.71, 3.74, 13.06], [2.15, 1.24, 13.05], [0.71, 1.24, 13.06], [8.65, 2.5, 13.04], [7.2, 2.5, 13.03], [8.65, -0.01, 13.03], [7.2, -0.01, 13.01], [8.64, -2.5, 13.07], [7.2, -2.5, 13.06], [8.64, 4.99, 13.07], [7.2, 4.99, 13.07], [6.48, 1.24, 13.02], [5.03, 1.24, 13.04], [6.48, -1.26, 13.04], [5.04, -1.25, 13.04], [6.48, 6.24, 13.06], [5.04, 6.24, 13.05], [4.32, -0.01, 13.04], [2.88, -0.01, 13.05], [4.32, 7.49, 13.04], [2.87, 7.49, 13.05], [2.15, 8.74, 13.06], [0.71, 8.74, 13.06], [5.96, 0.14, 9.61]]}, "run_times": ["r²SCAN+rVV10 stresses of the perfect crystal, for its lattice, in the DFT code (4 atoms): 7 s on 16 vCPUs (AMD EPYC).", "search for forms and paths on the learned potential PET-MAD (137 atoms): 3,724 s on 16 vCPUs (AMD EPYC).", "r²SCAN+rVV10 relaxations of forms, paths and saddles in the DFT code, 29 runs (109 to 137 atoms): 41 to 1,597 s each on 8 vCPUs (AMD EPYC, AMD EPYC 9755, Intel Xeon, Intel Xeon 6975P-C).", "search for forms and paths on the learned potential PET-MAD, 21 runs (109 to 137 atoms): 3 to 3,184 s each on 8 vCPUs (AMD EPYC, Intel Xeon).", "r²SCAN+rVV10 single point, with a search for lower electronic states, in the DFT code, 11 runs (137 atoms): 23 to 30 s each on one H100.", "rev-vdW-DF2 stresses of the perfect crystal, for its lattice, in the DFT code (4 atoms): 7 s on 16 vCPUs (AMD EPYC).", "rev-vdW-DF2 single point, with a search for lower electronic states, in the DFT code, 3 runs (137 atoms): 16 to 31 s each on one H100.", "RPBE+D4 stresses of the perfect crystal, for its lattice, in the DFT code (4 atoms): 8 s on 16 vCPUs (AMD EPYC).", "RPBE+D4 single point, with a search for lower electronic states, in the DFT code, 3 runs (137 atoms): 15 to 16 s each on one H100.", "r²SCAN+rVV10 single point, with a search for lower electronic states, in the DFT code (136 atoms): 237 s on 16 vCPUs (AMD EPYC).", "rev-vdW-DF2 single point, with a search for lower electronic states, in the DFT code (136 atoms): 17 s on one H200.", "RPBE+D4 single point, with a search for lower electronic states, in the DFT code (136 atoms): 14 s on one H200.", "r²SCAN+rVV10 single point, with a search for lower electronic states, in the DFT code, 5 runs (108 to 109 atoms): 185 to 289 s each on 8 vCPUs (AMD EPYC, AMD EPYC 9755, Intel Xeon 6975P-C).", "rev-vdW-DF2 single point, with a search for lower electronic states, in the DFT code, 3 runs (108 to 109 atoms): 97 to 149 s each on 8 vCPUs (AMD EPYC, AMD EPYC 9755).", "RPBE+D4 single point, with a search for lower electronic states, in the DFT code, 3 runs (108 to 109 atoms): 90 to 146 s each on 8 vCPUs (AMD EPYC, AMD EPYC 9755, Intel Xeon 6975P-C)."]}